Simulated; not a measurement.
{"series": "Core-level shifts of the host's atoms around a guest on a site of Zn next to N on a site of Se in zinc-blende ZnSe", "what_changes": "the guest and the charge, and with them at times the shape or the kind of site", "about": "These values are gathered from the members' own records, and the series may have further members that aren't given here. A pair of members is compared in the methods that have both. The methods disagree on it if two put it in opposite orders, each by more than any stated margin, and it's otherwise too close to tell if one is within that margin. Signs are counted likewise. A percentage is null where the mean size is within the margin. Agreement between methods doesn't show that they're right.", "quantities": [{"quantity": "the Zn 2p shift of the defect's own Zn, or else of the one whose bonds it changes most, or if our count of bonds finds none, of the one within 5.5 Å that has the largest initial-state shift, against its own site in the perfect crystal (or, if it's on none, the mean of the sites), in eV", "methods_and_checks": ["Each is a ΔSCF shift in VASP, with a whole core hole, on r²SCAN's structure in a cell of 216 sites, and is positive for a higher binding energy. A small v is a vacancy. This method missed its lab check: r²SCAN's shifts of hosts' atoms were a mean 56% off those measured for the same bonds at surfaces, at interfaces and in films, mostly too large at charged defects and too small at neutral ones, and its shifts of guests were 89% off. That of Si–H in silicon had the wrong sign, and no metal's line was checked."], "members": [{"member": "Al_Zn–N_Se(0)", "note": "The Zn is on or near a site of its own, 2.0 Å from the nearest part of the defect, and has 1 N at 2.02 Å and 3 Se at 2.53 to 2.55 Å.", "r²SCAN": -0.12, "HSE06": -0.12, "PBEsol": -0.12}, {"member": "In_Zn–N_Se(0)", "note": "The Zn is on or near a site of its own, 2.0 Å from the nearest part of the defect, and has 1 N at 1.99 Å and 3 Se at 2.51 to 2.54 Å.", "r²SCAN": -0.25, "HSE06": -0.26, "PBEsol": -0.24}], "agreement": {"margin": 0.1, "all methods": {"on_each_member's_sign": {"agree": 2, "disagree": 0}, "on_each_pair's_order": {"agree": 1, "disagree": 0}}, "HSE06 against r²SCAN": {"on_each_member's_sign": {"agree": 2, "disagree": 0}, "on_each_pair's_order": {"agree": 1, "disagree": 0}, "mean_difference": -0.005, "mean_absolute_difference_as_percent_of_the_mean_size": 2.7, "mean_absolute_difference_in_changes_between_members_as_percent_of_their_mean_size": 7.7}, "PBEsol against r²SCAN": {"on_each_member's_sign": {"agree": 2, "disagree": 0}, "on_each_pair's_order": {"agree": 1, "disagree": 0}, "mean_difference": 0.005, "mean_absolute_difference_as_percent_of_the_mean_size": 2.7, "mean_absolute_difference_in_changes_between_members_as_percent_of_their_mean_size": 7.7}}}]}